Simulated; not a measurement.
{"material": "amorphous Si₈₂Y₁₈ oxynitride with 15% N", "family": "silicate, aluminate and oxynitride glasses", "design": {"Al": 0, "Mg": 0, "Sr": 0, "La": 0, "Y": 18, "Sc": 0, "Ta": 0, "Ti": 0, "nitrogen": 15}, "nominal_atomic_percent": {"Si": 29.53, "Y": 6.48, "O": 54.39, "N": 9.6}, "method": "One small cell of this glass, which a learned potential quenched from the melt. r²SCAN in the DFT code relaxed the atoms without spin, in a cell whose volume the potential had set, and HSE06 was run on the result. A gap lies between a cell's highest filled and lowest empty levels at Γ, so tail and defect states count. The formation energy is from the elements' crystals and O₂ and N₂ molecules, with no correction. The quench is many orders of magnitude faster than any real melt's, and the glass has no hydrogen or pores, so a deposited film may be denser or lighter. This composition may crystallise, unmix or lose nitrogen when it is really melted.", "check_against_measurements": "None of these values has been checked against measurements.", "atoms_in_the_cell": {"N": 8, "O": 45, "Si": 24, "Y": 6}, "shows_crystalline_order": false, "formation_energy_ev_per_atom": -2.738, "r2scan_gap_ev": 3.106, "hse06_gap_ev": 4.026, "relaxation": {"converged": true, "steps": 10, "energy_change_ev": -0.166, "largest_force_left_ev_per_angstrom": 0.032}, "structure_from_the_learned_potential": {"cubic_cell_side_angstrom": 10.461, "positions_angstrom": {"N": [[9.381, 1.944, 0.6], [4.064, 7.548, 3.445], [4.263, 9.791, 8.566], [5.513, 2.614, 4.625], [9.714, 2.299, 4.21], [7.732, 1.996, 6.217], [7.494, 0.938, 3.016], [0.503, 6.224, 6.756]], "O": [[3.487, 4.954, 3.285], [0.685, 8.748, 7.298], [4.479, 10.161, 3.436], [0.433, 9.457, 0.73], [9.034, 10.25, 5.224], [0.255, 2.118, 8.835], [1.82, 3.996, 7.766], [1.03, 4.394, 2.556], [3.916, 9.133, 5.779], [2.577, 1.262, 2.227], [6.429, 9.512, 10.27], [1.672, 4.272, 5.174], [1.907, 3.453, 10.393], [8.813, 8.537, 9.442], [9.922, 3.739, 6.565], [9.781, 4.46, 9.529], [4.109, 10.016, 0.83], [6.964, 9.867, 6.767], [3.02, 7.471, 7.616], [6.988, 3.576, 2.585], [9.04, 0.386, 7.938], [5.953, 5.635, 3.977], [1.553, 6.604, 4.011], [7.644, 2.974, 9.382], [4.966, 1.336, 6.891], [8.017, 4.376, 4.988], [7.031, 6.781, 9.922], [2.256, 6.929, 1.492], [5.273, 1.666, 1.969], [5.29, 5.914, 1.498], [7.783, 8.161, 1.512], [5.513, 4.736, 9.64], [10.162, 0.172, 2.924], [1.732, 9.022, 3.118], [5.328, 1.966, 9.367], [2.808, 1.634, 8.555], [6.233, 8.435, 4.74], [5.605, 7.753, 7.237], [0.921, 6.945, 9.227], [9.863, 8.063, 2.953], [8.221, 7.531, 6.437], [8.308, 5.952, 3.007], [5.959, 3.618, 7.319], [4.651, 7.546, 10.068], [9.621, 6.452, 0.761]], "Si": [[6.81, 8.325, 6.276], [2.433, 7.557, 2.939], [4.714, 6.006, 3.035], [9.397, 2.884, 9.678], [4.697, 8.859, 4.352], [7.299, 4.817, 3.621], [4.178, 8.569, 7.292], [1.926, 4.996, 3.761], [4.327, 1.063, 8.329], [0.345, 9.3, 2.295], [5.539, 6.192, 10.399], [4.007, 0.574, 2.143], [8.947, 0.85, 3.858], [4.775, 9.184, 10.088], [8.221, 0.412, 6.592], [6.014, 2.398, 6.161], [0.862, 4.571, 6.564], [7.551, 8.303, 10.383], [8.904, 3.08, 5.455], [6.105, 3.392, 8.9], [8.896, 7.068, 2.032], [1.75, 2.84, 8.918], [6.296, 2.153, 3.279], [1.414, 7.311, 7.723]], "Y": [[10.111, 7.939, 5.412], [9.225, 6.413, 8.723], [0.062, 10.044, 9.137], [7.27, 1.299, 0.729], [0.639, 2.223, 2.15], [1.112, 5.461, 0.467]]}}, "structure_relaxed_by_dft": {"cubic_cell_side_angstrom": 10.461, "positions_angstrom": {"N": [[9.367, 2.036, 0.699], [4.064, 7.578, 3.452], [4.255, 9.784, 8.577], [5.482, 2.68, 4.648], [9.721, 2.278, 4.223], [7.72, 1.966, 6.188], [7.45, 0.971, 3.051], [0.511, 6.198, 6.757]], "O": [[3.489, 4.988, 3.298], [0.723, 8.724, 7.229], [4.482, 10.208, 3.476], [0.436, 9.451, 0.705], [8.99, 10.205, 5.187], [0.212, 2.101, 8.894], [1.788, 3.946, 7.749], [1.039, 4.435, 2.551], [3.93, 9.125, 5.799], [2.559, 1.228, 2.194], [6.446, 9.479, 10.23], [1.655, 4.263, 5.151], [1.9, 3.471, 10.377], [8.82, 8.508, 9.388], [9.903, 3.727, 6.568], [9.776, 4.461, 9.504], [4.155, 10.008, 0.855], [6.981, 9.851, 6.827], [3.038, 7.454, 7.618], [6.972, 3.581, 2.59], [9.149, 0.329, 7.845], [5.961, 5.66, 3.992], [1.559, 6.632, 4.03], [7.65, 2.959, 9.399], [4.948, 1.331, 6.895], [8.042, 4.382, 4.967], [7.037, 6.77, 9.932], [2.269, 6.95, 1.507], [5.239, 1.71, 1.992], [5.292, 5.924, 1.514], [7.817, 8.187, 1.481], [5.525, 4.729, 9.661], [10.094, 0.159, 2.876], [1.707, 9.041, 3.119], [5.29, 1.982, 9.368], [2.765, 1.598, 8.575], [6.246, 8.479, 4.758], [5.625, 7.738, 7.238], [0.917, 6.992, 9.202], [9.878, 8.035, 2.932], [8.226, 7.508, 6.414], [8.298, 5.948, 2.969], [5.975, 3.62, 7.339], [4.644, 7.53, 10.077], [9.627, 6.445, 0.739]], "Si": [[6.826, 8.331, 6.286], [2.428, 7.588, 2.943], [4.715, 6.032, 3.057], [9.391, 2.902, 9.739], [4.709, 8.885, 4.36], [7.293, 4.821, 3.611], [4.199, 8.552, 7.299], [1.929, 5.024, 3.762], [4.3, 1.073, 8.332], [0.331, 9.304, 2.263], [5.554, 6.182, 10.412], [4.006, 0.592, 2.159], [8.925, 0.839, 3.859], [4.786, 9.172, 10.099], [8.229, 0.391, 6.57], [5.993, 2.409, 6.164], [0.854, 4.532, 6.545], [7.573, 8.29, 10.349], [8.893, 3.065, 5.45], [6.119, 3.376, 8.915], [8.9, 7.064, 2.001], [1.707, 2.821, 8.928], [6.243, 2.188, 3.306], [1.428, 7.299, 7.696]], "Y": [[10.117, 7.913, 5.369], [9.25, 6.385, 8.677], [0.116, 9.992, 9.078], [7.316, 1.305, 0.827], [0.634, 2.256, 2.235], [1.131, 5.476, 0.467]]}}, "run_times": ["a learned potential's quench at 7 K/ps in LAMMPS, 4 melts to a run, 4 runs (397 to 400 atoms): 3,456 to 3,578 s each on 4 vCPUs (AMD EPYC).", "a learned potential's quench of 6 small cells in LAMMPS (78 atoms): 257 s on 4 vCPUs (AMD EPYC).", "r²SCAN relaxation, 6 runs (78 to 83 atoms): 33 to 94 s each on 16 vCPUs (Intel Xeon).", "r²SCAN single point, 6 runs (78 to 83 atoms): 7 to 16 s each on 16 vCPUs (Intel Xeon).", "HSE06 single point, 6 runs (78 to 83 atoms): 22 to 38 s each on 16 vCPUs (Intel Xeon)."]}